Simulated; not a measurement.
{"step": "CH3CH2CH2* → CH3CH2CH* + H*", "face": "D0₂₃-ZrAl₃(110)", "method": "r²SCAN+rVV10 single points in two plane-wave PAW programs, our DFT code and VASP 6.6.1 (at 600 eV, mostly on its GW or hard potentials, with real-space projectors and from a rough start in RPBE), on a saddle and the minima on its two sides, as rev-vdW-DF2 made them from a learned potential's path. They share the slab of 84 atoms, the k-mesh and the smearing. Both values are without spin, so that they can be compared. rev-vdW-DF2 found no moment at the saddle, though r²SCAN may have a lower, magnetic state. The minima needn't be the lowest states of the reactants and products, and a star marks what is adsorbed. This tests the programs, and says nothing of the functional's own error.", "bonded": {"before": "C to 1 Al", "top": "C to 2 Al; H to 1 Al", "after": "C to 2 Al; H to 2 Al and 1 Zr"}, "top_above_the_minimum_before_it_eV": {"our DFT code": 1.274, "VASP": 1.259, "difference": "0.015 eV, 1.2% of their mean size"}, "top_above_the_minimum_after_it_eV": {"our DFT code": 1.328, "VASP": 1.321, "difference": "0.007 eV, 0.5% of their mean size"}, "run_times": ["r²SCAN+rVV10 single point on a slab in our DFT code, with a search for lower electronic states, 3 runs (94 atoms): 109 to 274 s each on 16 vCPUs (AMD EPYC, Intel Xeon)."]}